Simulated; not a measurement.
{"subject": "Segregation of Bi to the Σ5 (210)[001] symmetric tilt boundary of Mo (bcc)", "series": ["Guests at the Σ5 (210)[001] symmetric tilt boundary of Mo (bcc), in which the guest changes", "Bi at the grain boundaries of Mo (bcc), in which the boundary changes", "Bi at the Σ5 (210)[001] symmetric tilt boundary of bcc metals, in which the host changes"], "method": "Plane-wave PAW r²SCAN, at a cutoff of 450 eV, with no spin–orbit coupling, zero-point energy or entropy. The periodic cell has 146 sites and one guest for every 0.89 nm² of the boundary, 7.0 Å from its images. Its size is fixed, and its second boundary, whose atoms are held, is 13.1 Å away. The learned potential PET-MAD proposed forms at the boundary from 38 starts. r²SCAN relaxed 7 of those forms, mostly the likeliest to be lowest. The perfect crystal, in a cell of 128 sites, was searched likewise. The starts had the guest both on sites and in holes, and an atom that it replaces goes to the perfect crystal. A guest beside a vacancy wasn't tried, and a large one may lie lower there. Relaxations ran to 0.015 eV/Å, looser than the program's default, on 4 k-points with a Gaussian smearing of 0.25 eV. Each energy is a single point on 24 k-points, at a smearing of 0.15 eV, with a search for lower electronic states, extrapolated to no smearing. In those the program solves a few k-points and interpolates to the rest, which isn't its default, and the search's trials take a coarser mesh. The other cells' meshes are about as dense. The other methods are such single points on r²SCAN's lowest structures, scaled to their own volume of Mo: PBEsol (300 eV, lengths × 0.9932) and RPBE (300 eV, lengths × 1.008). Neighbours are an element's atoms up to 1.25 times as far as its nearest. A segregation energy is a form's energy less that of the guest's lowest form in the perfect crystal, so a negative one means that the boundary binds it. Whether the guest would dissolve or precipitate isn't tested.", "known_errors": "In our tests on 14 cases in metals, twice the area moved the lowest segregation energy by 0.04 eV on average (6% of the mean size, and at most 0.20 eV), and the change in the work of separation by 0.05 eV on average (5% of the mean size, and at most 0.39 eV). Harder searches on other potentials found a form over 0.05 eV lower, in the bulk or at the boundary, in none of 40 random cases, and on the faces in 1 of 40.", "lab_check": "This sort missed its lab check, of segregation energies in metals. Differences between guests' enthalpies in one metal were off by 0.43 eV, or 139% of their measured size. The median of three of our higher-energy boundaries stood for a polycrystal. Ours is the lowest site's energy at 0 K, while a measurement is made hot, and averages over many sites.", "clean_boundary": {"method": "r²SCAN", "crystal": "bcc", "sigma": 5, "disorientation_deg": 36.87, "energy_J_m2": 2.16, "excess_volume_A": 0.24, "work_of_separation_J_m2": 4.6, "roomiest_hole_radius_A": 2.07, "roomiest_hole_radius_in_the_bulk_A": 1.76, "repeat_in_coincidence_cells": 4, "found_by": "A search of 8,089 trials on interatomic potentials, ranked by the learned PET-MAD, varied the grains' slide, the boundary's number of atoms and its repeat, at the crystal's composition. r²SCAN relaxed the lowest candidates, and this is the lowest of those that ended soundly, or the simplest that ties with it. Another form lies within 3% of its energy."}, "in_the_perfect_crystal": [{"form": "in place of Mo", "r²SCAN": {"site_without_the_guest": {"neighbours": "14 Mo at a mean 2.91 Å", "Voronoi_volume_A3": 15.6}, "guest_to_neighbours_A": {"Mo": [2.82, 2.82, 2.82, 2.82, 2.82, 2.82, 2.82, 2.82, 3.16, 3.16, 3.16, 3.16, 3.16, 3.16]}, "guest_Voronoi_volume_A3": 16.9, "largest_move_of_the_host_A": 0.09, "guest_Bader_charge_e": -0.39}}], "at_the_boundary": [{"form": "in place of Mo, 1.4 Å from the plane (the roomiest site)", "such_places_per_nm2": 2.25, "r²SCAN": {"site_without_the_guest": {"neighbours": "15 Mo at a mean 3.06 Å", "Voronoi_volume_A3": 18.1}, "guest_off_that_site_A": 0.34, "guest_to_neighbours_A": {"Mo": [2.9, 2.91, 2.92, 2.96, 2.99, 3.08, 3.14, 3.15, 3.15, 3.18, 3.18, 3.2, 3.22, 3.58, 3.59]}, "guest_Voronoi_volume_A3": 19.8, "largest_move_of_the_host_A": 0.18, "guest_Bader_charge_e": -0.36, "segregation_energy_eV": -1.48}}, {"form": "in place of Mo, 1.4 Å from the plane", "such_places_per_nm2": 2.25, "r²SCAN": {"site_without_the_guest": {"neighbours": "14 Mo at a mean 3.03 Å", "Voronoi_volume_A3": 17.8}, "guest_off_that_site_A": 0.37, "guest_to_neighbours_A": {"Mo": [2.9, 2.91, 2.93, 2.96, 3.0, 3.07, 3.14, 3.16, 3.16, 3.17, 3.18, 3.19, 3.22, 3.58, 3.59]}, "guest_Voronoi_volume_A3": 19.8, "largest_move_of_the_host_A": 0.54, "guest_Bader_charge_e": -0.36, "segregation_energy_eV": -1.44}}, {"form": "in place of Mo, 1.5 Å from the plane", "such_places_per_nm2": 2.25, "r²SCAN": {"site_without_the_guest": {"neighbours": "14 Mo at a mean 3.02 Å", "Voronoi_volume_A3": 17.6}, "guest_off_that_site_A": 0.42, "guest_to_neighbours_A": {"Mo": [2.89, 2.91, 2.92, 2.97, 2.97, 3.1, 3.12, 3.14, 3.15, 3.17, 3.18, 3.21, 3.23, 3.59, 3.59]}, "guest_Voronoi_volume_A3": 19.8, "largest_move_of_the_host_A": 0.8, "guest_Bader_charge_e": -0.36, "segregation_energy_eV": -1.41}}, {"form": "in place of Mo, 1.5 Å from the plane", "such_places_per_nm2": 2.25, "r²SCAN": {"site_without_the_guest": {"neighbours": "14 Mo at a mean 3.01 Å", "Voronoi_volume_A3": 17.5}, "guest_off_that_site_A": 0.45, "guest_to_neighbours_A": {"Mo": [2.9, 2.91, 2.93, 2.96, 2.99, 3.08, 3.13, 3.15, 3.16, 3.17, 3.19, 3.2, 3.22, 3.59, 3.6]}, "guest_Voronoi_volume_A3": 19.8, "largest_move_of_the_host_A": 1.22, "guest_Bader_charge_e": -0.36, "segregation_energy_eV": -1.39}}, {"form": "in place of Mo, on the plane", "such_places_per_nm2": 2.25, "r²SCAN": {"site_without_the_guest": {"neighbours": "9 Mo at a mean 2.75 Å", "Voronoi_volume_A3": 16.4}, "guest_to_neighbours_A": {"Mo": [2.69, 2.72, 2.74, 2.74, 2.83, 2.89, 2.89, 2.95, 3.12, 3.31]}, "guest_Voronoi_volume_A3": 18.1, "largest_move_of_the_host_A": 0.46, "guest_Bader_charge_e": -0.37, "segregation_energy_eV": -0.89}}, {"form": "in place of Mo, 0.3 Å from the plane", "such_places_per_nm2": 2.25, "r²SCAN": {"site_without_the_guest": {"neighbours": "9 Mo at a mean 2.73 Å", "Voronoi_volume_A3": 15.8}, "guest_to_neighbours_A": {"Mo": [2.69, 2.72, 2.74, 2.74, 2.82, 2.88, 2.89, 2.96, 3.1, 3.34]}, "guest_Voronoi_volume_A3": 18.0, "largest_move_of_the_host_A": 0.25, "guest_Bader_charge_e": -0.37, "segregation_energy_eV": -0.88}}, {"form": "in place of Mo, 2.5 Å from the plane (the tightest site)", "such_places_per_nm2": 2.25, "r²SCAN": {"site_without_the_guest": {"neighbours": "13 Mo at a mean 2.85 Å", "Voronoi_volume_A3": 15.2}, "guest_to_neighbours_A": {"Mo": [2.73, 2.85, 2.87, 2.87, 2.87, 2.87, 2.88, 3.02, 3.13, 3.18, 3.25, 3.29, 3.31]}, "guest_Voronoi_volume_A3": 18.3, "largest_move_of_the_host_A": 1.15, "guest_Bader_charge_e": -0.39, "segregation_energy_eV": -0.72}}], "lowest_form": {"segregation_energy_eV": {"r²SCAN": -1.48, "PBEsol": -1.42, "RPBE": -1.43}, "agreement": "The methods agree on the sign. In r²SCAN, PBEsol and RPBE the boundary binds the guest. They span 0.06 eV, or 4% of the largest."}, "cohesion": {"method": "The cell is parted at the weakest cut that was found for the clean boundary (others may be as weak) by 13 Å of vacuum, with a dipole correction, and relaxed. The change in the work of separation is the guest's energy on the faces less that in its lowest form at the boundary (Rice and Wang's measure), so a positive one strengthens it and a negative one embrittles it. This is ideal brittle parting, with no plasticity, and it matters only as far as the guest gathers there. r²SCAN relaxed 5 of the potential's forms on the faces. Some places that would also draw an added Mo atom out of the perfect crystal aren't counted for an added guest.", "lab_check": "This sort passed its lab check, of the sign of a guest's effect on cohesion in metals. Most of those measurements are loose, and the size of the change is unchecked.", "with_the_guest_in_its_lowest_form_on_or_just_under_either_face": {"form": "added, 1.1 Å beyond the outermost plane of a face", "r²SCAN": {"guest_to_neighbours_A": {"Mo": [2.9, 2.91, 3.02, 3.04, 3.1, 3.37]}, "largest_move_of_the_host_A": 0.1, "guest_Bader_charge_e": -0.46, "change_in_work_function_eV": 0.09, "segregation_energy_eV": -4.92}, "change_in_work_of_separation_eV_per_guest": {"r²SCAN": -3.45, "PBEsol": -3.29, "RPBE": -3.28}, "at_this_coverage": {"r²SCAN": {"J_m2": -0.62, "percent_of_the_clean_work": -13.5}}, "agreement": "The methods agree on the sign. In r²SCAN, PBEsol and RPBE it lowers the work of separation of the boundary. They span 0.17 eV, or 5% of the largest."}, "with_the_guest_left_where_that_cut_finds_it": {"form": "in place of Mo, 0.6 Å beneath the outermost plane of a face, though open to the vacuum", "r²SCAN": {"site_without_the_guest": {"neighbours": "10 Mo at a mean 2.86 Å"}, "guest_off_that_site_A": 0.74, "guest_to_neighbours_A": {"Mo": [2.9, 2.9, 2.94, 2.94, 3.2, 3.2, 3.27, 3.28, 3.59]}, "largest_move_of_the_host_A": 0.15, "guest_Bader_charge_e": -0.35, "change_in_work_function_eV": -0.1, "segregation_energy_eV": -3.8}, "change_in_work_of_separation_eV_per_guest": {"r²SCAN": -2.32, "PBEsol": -2.27, "RPBE": -2.23}, "at_this_coverage": {"r²SCAN": {"J_m2": -0.42, "percent_of_the_clean_work": -9.1}}, "agreement": "The methods agree on the sign. In r²SCAN, PBEsol and RPBE it lowers the work of this parting, which isn't the easiest. They span 0.09 eV, or 4% of the largest."}}, "structure": {"about": "The lowest form at the boundary, relaxed in r²SCAN, in Å, from the guest outwards. The boundary is normal to z.", "cell": [[12.603, 0.0, 0.0], [0.0, 7.045, 0.0], [0.0, 0.0, 26.192]], "atoms": "Bi 0.00 0.00 0.00; Mo 1.65 2.38 0.03; Mo -1.62 2.42 0.04; Mo -1.66 -2.03 -1.29; Mo 1.72 -2.01 -1.33; Mo 1.25 -2.39 1.29; Mo -1.40 -2.37 1.39; Mo -3.11 0.11 -0.41; Mo 1.63 0.15 2.70; Mo -0.01 2.31 2.15; Mo -1.66 0.16 2.71; Mo -1.57 0.83 -2.64; Mo 3.17 0.12 -0.44; Mo 1.62 0.83 -2.65; Mo 0.02 -1.25 -3.35; Mo 0.02 2.97 -2.01; Mo -0.02 -1.91 3.58; Mo 3.12 2.30 2.12; Mo -3.13 2.32 2.12; Mo 3.74 -2.32 1.00; Mo -3.87 -2.25 1.05; Mo -3.16 2.96 -2.00; Mo -3.13 -1.25 -3.38; Mo 3.20 2.96 -2.02; Mo 3.18 -1.26 -3.40; Mo -0.02 0.86 4.85; Mo 0.02 1.55 -4.77; Mo 3.10 -1.95 3.48; Mo -3.15 -1.94 3.53; Mo -4.74 2.30 0.02; Mo 4.76 2.27 0.02; Mo -4.73 -1.95 -1.40; Mo 4.76 -1.94 -1.41; Mo 1.54 2.98 4.16; Mo 4.75 0.06 2.48; Mo -1.58 2.99 4.18; Mo -4.78 0.08 2.49; Mo -4.71 0.83 -2.66; Mo 4.76 0.83 -2.68; Mo -1.55 -3.39 -4.08; Mo 1.60 -3.39 -4.09; Mo -1.55 -0.56 -5.47; Mo 1.60 -0.56 -5.48; Mo 3.13 0.84 4.79; Mo -3.17 0.85 4.81; Mo -3.13 1.55 -4.76; Mo 1.56 -1.25 5.56; Mo -1.59 -1.24 5.57; Mo 3.17 1.55 -4.78; Mo -6.27 0.16 -0.45; Mo 6.25 -2.33 0.75; Mo 0.02 -2.66 -6.17; Mo 4.70 2.97 4.11; Mo -4.73 2.97 4.11; Mo 6.30 2.35 2.09; Mo -4.70 -3.39 -4.12; Mo -0.02 -3.37 6.29; Mo 4.75 -3.39 -4.14; Mo -6.29 2.96 -2.04; Mo -6.28 -1.25 -3.41; Mo -4.70 -0.56 -5.51; Mo 1.56 1.56 6.94; Mo -1.60 1.56 6.95; Mo 4.75 -0.56 -5.53; Mo 4.72 -1.24 5.49; Mo -4.75 -1.24 5.50; Mo -1.55 2.28 -6.84; Mo 6.29 -1.97 3.34; Mo 1.60 2.27 -6.86; Mo -3.13 -2.67 -6.20; Mo 3.17 -2.67 -6.22; Mo 0.02 0.13 -7.57; Mo -0.02 -0.55 7.68; Mo 3.14 -3.38 6.23; Mo -3.17 -3.38 6.25; Mo 6.28 0.83 4.74; Mo -6.28 1.55 -4.82; Mo -3.13 0.14 -7.58; Mo 3.18 0.13 -7.61; Mo 3.14 -0.55 7.62; Mo -3.17 -0.54 7.64; Mo 4.71 1.56 6.90; Mo -4.75 1.57 6.90; Mo -4.71 2.27 -6.91; Mo -1.55 -1.95 -8.30; Mo 1.60 -1.95 -8.31; Mo 4.75 2.27 -6.93; Mo 1.56 -2.66 8.36; Mo -1.59 -2.66 8.37; Mo -6.28 -2.67 -6.23; Mo -0.02 2.28 9.07; Mo 0.01 2.97 -8.94; Mo 6.29 -3.38 6.19; Mo -1.55 0.83 -9.55; Mo 1.58 0.83 -9.58; Mo -4.70 -1.94 -8.34; Mo 3.14 2.28 9.01; Mo 4.75 -1.94 -8.37; Mo -3.17 2.28 9.04; Mo 6.29 -0.55 7.59; Mo 1.55 0.14 9.76; Mo -6.28 0.13 -7.63; Mo -1.59 0.14 9.77; Mo 4.71 -2.65 8.31; Mo -4.74 -2.65 8.33; Mo -3.11 2.97 -8.97; Mo 3.16 2.97 -8.99; Mo 0.04 -1.26 -10.52; Mo -0.02 -1.93 10.51; Mo -4.66 0.85 -9.67; Mo 4.71 0.14 9.71; Mo -4.74 0.15 9.72; Mo 4.74 0.86 -9.76; Mo 3.13 -1.94 10.45; Mo -3.16 -1.23 -10.55; Mo -3.17 -1.93 10.47; Mo 3.20 -1.20 -10.59; Mo 6.29 2.28 8.97; Mo -6.27 2.97 -9.00; Mo -1.55 -3.38 -10.98; Mo 1.56 -3.42 -10.99; Mo 1.58 2.97 11.13; Mo -1.60 2.97 11.14; Mo -0.12 1.21 -11.74; Mo -0.01 0.87 11.90; Mo 3.15 0.84 11.72; Mo -2.69 1.21 -11.90; Mo -3.22 0.85 11.80; Mo 2.37 1.12 -12.03; Mo 6.29 -1.94 10.42; Mo 6.30 -1.16 -10.62; Mo 4.73 2.98 11.08; Mo -4.68 -3.42 -10.99; Mo -4.76 2.98 11.10; Mo 4.73 -3.45 -11.02; Mo 1.53 -1.20 12.73; Mo -1.57 -1.16 12.76; Mo -5.19 1.21 -12.16; Mo 6.28 0.83 11.68; Mo 4.85 1.21 -12.32; Mo 0.00 -3.45 -13.04; Mo 4.69 -1.26 12.66; Mo -4.71 -1.23 12.69; Mo -3.19 -3.42 -13.06; Mo 3.17 -3.42 -13.07; Mo 6.28 -3.38 -13.07"}, "run_times": ["relaxations with the learned potential PET-MAD, which propose the guest's sites, 3 runs (128 to 146 atoms): 125 to 157 s each on 16 vCPUs (AMD EPYC).", "r²SCAN relaxation, 18 runs (128 to 146 atoms): 174 to 1,330 s each on 8 vCPUs (AMD EPYC, AMD EPYC 9755, Intel Xeon).", "r²SCAN single point, with a search for lower electronic states, in the DFT code, 2 runs (128 atoms): 340 to 519 s each on 16 vCPUs (AMD EPYC, Intel Xeon).", "PBEsol stresses of the perfect crystal, for its lattice, in the DFT code (1 atoms): 5 s on 16 vCPUs (AMD EPYC).", "PBEsol single point, with a search for lower electronic states, in the DFT code, 3 runs (128 to 146 atoms): 144 to 590 s each on 16 vCPUs (AMD EPYC, Intel Xeon).", "RPBE stresses of the perfect crystal, for its lattice, in the DFT code (1 atoms): 4 s on 16 vCPUs (AMD EPYC).", "RPBE single point, with a search for lower electronic states, in the DFT code, 3 runs (128 to 146 atoms): 100 to 280 s each on 16 vCPUs (AMD EPYC).", "r²SCAN single point, with a search for lower electronic states, in the DFT code (146 atoms): 43 s on one H200.", "r²SCAN single point, with a search for lower electronic states, in the DFT code, 11 runs (146 to 147 atoms): 42 to 84 s each on one H100.", "PBEsol single point, with a search for lower electronic states, in the DFT code, 2 runs (146 atoms): 21 to 32 s each on one H200.", "RPBE single point, with a search for lower electronic states, in the DFT code, 2 runs (146 atoms): 25 to 26 s each on one H200.", "r²SCAN relaxation (146 atoms): 13 s on one H200.", "r²SCAN relaxation, 5 runs (146 to 147 atoms): 314 to 761 s each on 16 vCPUs (AMD EPYC, Intel Xeon, Intel Xeon 6975P-C).", "r²SCAN relaxation (146 atoms): 16 s on one H100.", "PBEsol single point, with a search for lower electronic states, in the DFT code, 2 runs (146 to 147 atoms): 35 to 40 s each on one H100.", "RPBE single point, with a search for lower electronic states, in the DFT code, 2 runs (146 to 147 atoms): 27 to 41 s each on one H100."]}